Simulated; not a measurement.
{"series": "Adsorption of C2H4 on monoclinic HfO₂(001)", "what_changes": "how the surface is ended", "about": "These values are gathered from the members' own records, and the series may have further members that aren't given here. A pair of members is compared in the methods that have both. The methods disagree on it if two put it in opposite orders, each by more than any stated margin, and it's otherwise too close to tell if one is within that margin. Signs are counted likewise. A percentage is null where the mean size is within the margin. Agreement between methods doesn't show that they're right.", "quantities": [{"quantity": "adsorption energy, in eV", "methods_and_checks": ["Plane-wave PAW DFT, with one adsorbate in a periodic slab's cell. A learned potential proposed the poses, r²SCAN+rVV10 relaxed the best, and the other functionals took its lowest structure, which they relaxed again on metals and left as it was elsewhere, so another form may be lower in them. Each value is for the lowest structure found in which the adsorbate stays whole, counted from the clean slab and the free adsorbate, and is negative for binding. A member that reacted in every start, or in effect in its lowest structure, is missing. Reactions weren't searched for and no barrier was calculated, so a member with no remark on a lower product may be only metastable too. Members can also differ in their cell, as each one's coverage shows, and unlike surfaces in their slab's thickness and in how fully they're ended."], "members": [{"member": "bare monoclinic HfO₂(001)", "note": "0.9 per nm²; C bonded to the surface's Hf at 2.28 Å, with 1 Hf–O bond of the slab opened; counted from a metastable form of the clean slab", "r²SCAN+rVV10": -1.24, "rev-vdW-DF2": -0.93, "RPBE-D3": -0.76, "HSE06-D3": -1.42, "ωB97M-V": -1.28}, {"member": "fluorinated monoclinic HfO₂(001), with 7.6 bridging F per nm²", "note": "0.9 per nm²; C bonded to the surface's Hf at 2.90 Å; counted from a metastable form of the clean slab; its class is unchecked against measurements", "r²SCAN+rVV10": -0.66, "rev-vdW-DF2": -0.51, "RPBE-D3": -0.49, "HSE06-D3": -0.64, "ωB97M-V": -0.68}, {"member": "aminated monoclinic HfO₂(001), with 3.8 bridging NH₂ and 3.8 bridging OH per nm²", "note": "0.9 per nm²; no bond to the surface; counted from a metastable form of the clean slab; its class is unchecked against measurements", "r²SCAN+rVV10": -0.37, "rev-vdW-DF2": -0.28, "RPBE-D3": -0.36, "HSE06-D3": -0.41, "ωB97M-V": -0.39}, {"member": "hydroxylated monoclinic HfO₂(001), with 7.6 bridging OH per nm²", "note": "0.9 per nm²; no bond to the surface; its class is unchecked against measurements", "r²SCAN+rVV10": -0.44, "rev-vdW-DF2": -0.32, "RPBE-D3": -0.39, "HSE06-D3": -0.45, "ωB97M-V": -0.45}], "agreement": {"margin": 0.05, "all methods": {"on_each_member's_sign": {"agree": 4, "disagree": 0}, "on_each_pair's_order": {"agree": 5, "disagree": 0, "too_close_to_tell": 1}}, "rev-vdW-DF2 against r²SCAN+rVV10": {"on_each_member's_sign": {"agree": 4, "disagree": 0}, "on_each_pair's_order": {"agree": 5, "disagree": 0, "too_close_to_tell": 1}, "mean_difference": 0.167, "mean_absolute_difference_as_percent_of_the_mean_size": 24.7, "mean_absolute_difference_in_changes_between_members_as_percent_of_their_mean_size": 24.4}, "RPBE-D3 against r²SCAN+rVV10": {"on_each_member's_sign": {"agree": 4, "disagree": 0}, "on_each_pair's_order": {"agree": 5, "disagree": 0, "too_close_to_tell": 1}, "mean_difference": 0.177, "mean_absolute_difference_as_percent_of_the_mean_size": 26.2, "mean_absolute_difference_in_changes_between_members_as_percent_of_their_mean_size": 54.1}, "HSE06-D3 against r²SCAN+rVV10": {"on_each_member's_sign": {"agree": 4, "disagree": 0}, "on_each_pair's_order": {"agree": 5, "disagree": 0, "too_close_to_tell": 1}, "mean_difference": -0.0525, "mean_absolute_difference_as_percent_of_the_mean_size": 9.2, "mean_absolute_difference_in_changes_between_members_as_percent_of_their_mean_size": 22.3}, "ωB97M-V against r²SCAN+rVV10": {"on_each_member's_sign": {"agree": 4, "disagree": 0}, "on_each_pair's_order": {"agree": 6, "disagree": 0}, "mean_difference": -0.0225, "mean_absolute_difference_as_percent_of_the_mean_size": 3.3, "mean_absolute_difference_in_changes_between_members_as_percent_of_their_mean_size": 3.2}}}]}